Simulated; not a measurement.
{"material": "R-3c NdAlO₃(10-14) on F-43m CdSe(110)", "family": "junctions of semiconductors and insulators", "design": {"substrate": "CdSe F-43m", "film": "NdAlO3", "fit": 1}, "method": "One abrupt interface between two stoichiometric slabs in vacuum, at 0 K, with the film strained to the substrate. Indices are on the axes of each space group's standard setting. Each crystal was relaxed beforehand in r²SCAN+rVV10 in VASP. The learned potential PET-MAD ranked its faces and endings, and with D3 chose the arrangement, and but for magnetic metals and some other magnets set the film's thinning and inner displacements and each slab's far face, which DFT holds as they are. r²SCAN+rVV10 in our DFT code (PAW, 480 eV, dipole correction) relaxed up to 6 Å on each side of the interface, and the same atoms of each slab alone, for up to three pairs of endings. The values are those of the pair with the highest work of separation less the cost of its two cuts, which is the potential's less what the bare slabs gain in DFT. Band edges are those of the unstrained bulk crystals in HSE06, plus any spin–orbit shift from r²SCAN in VASP, lined up by the atoms' potentials in each slab's middle, and followed to the interface along any field there.", "check_against_measurements": {"summary": "The valence offsets were compared with published measurements on 103 pairs, whatever face was measured, and the conduction offsets on 40, many of them derived from measured gaps. They were 0.91 and 0.93 eV off (root mean square). Half of the valence offsets were within 0.38 eV, but 19 missed by over 1 eV, and the worst by 3.9 eV. Sorted afterwards, those with a face that is said to be made neutral by a partly filled plane, or with a warning of a field, did no better than predicting no change, and those with a gap of over 6 eV were about 1.2 eV off. The work and the dipole are unchecked. About a fifth of the library was added after this comparison: most of its magnets, ordered alloys and semimetals, every crystal of over 24 atoms, and those with Pr, Nd or a noble gas.", "properties": {"valence offset": {"bar": "missed, with a mean error in a change of 0.92 eV, against a bar of 0.35 and 1.76 for predicting no change", "least_change_taken_as_resolved": "0.95 eV"}, "conduction offset": {"bar": "missed, with a mean error in a change of 0.70 eV, against a bar of 0.35 and 1.42 for predicting no change", "least_change_taken_as_resolved": "0.95 eV"}}}, "known_limit": "Our DFT code often warns that a k-mesh, which is shifted off Γ, lacks the crystal's symmetry. For 107 bulk crystals with that warning, the HSE06 gaps were within 0.1 eV of VASP's. Its effect on the slabs is untested.", "warnings": ["The 4f electrons of Nd are held in the core, as for a trivalent atom, by pslibrary's PAW files with an added f projector that was set by agreement with VASP.", "In real NdAlO₃, 4f levels can lie inside this gap, which may then be narrower by half an eV or more, and neither code has them.", "Nothing tests how far the two crystals would react in time, or whether this interface could be grown. Other faces, endings or oxygen contents can give very different values."], "caution": "Some of these results are doubtful; see the notes after them.", "substrate": {"formula": "CdSe", "space_group": "F-43m", "lattice_lengths_A": [6.111, 6.111, 6.111], "face": "(110)", "cells_in_the_ending": 1, "outer_planes_before_relaxing": "CdSe, CdSe at 2.2 Å", "on_the_relaxed_bare_face": "each element's outermost atom lies at a depth of 0.0 Å for Se and 0.7 Å for Cd", "hse06_gap_eV": 1.39, "r2scan_rvv10_gap_without_spin_orbit_coupling_eV": 1.01, "spin_orbit_coupling_included": true, "bare_ionisation_energy_eV": 6.19, "bare_electron_affinity_eV": 4.79}, "film": {"formula": "NdAlO3", "space_group": "R-3c", "lattice_lengths_A": [5.316, 5.316, 12.875], "face": "(10-14)", "cells_in_the_ending": 1, "outer_planes_before_relaxing": "O₂, Nd₂Al₂O₂ at 1.2 Å, O₄ at 2.5 Å (the cut goes through a plane of O₄, and leaves it partly filled, with O₂)", "on_the_relaxed_bare_face": "each element's outermost atom lies at a depth of 0.0 Å for O, 1.0 Å for Nd and 1.1 Å for Al", "note": "The lattice lengths are the unstrained crystal's, and the bare levels the strained film's.", "hse06_gap_eV": 5.68, "r2scan_rvv10_gap_without_spin_orbit_coupling_eV": 4.71, "spin_orbit_coupling_included": true, "bare_ionisation_energy_eV": 7.94, "bare_electron_affinity_eV": 2.27}, "fit": "2 cells of NdAlO₃(10-14) on 3 of CdSe(110), with [20-2-1] along [1-1-2], in 79.2 Å² and 206 atoms; the film is strained by −0.1% and −0.5% in the plane and +0.1% along its normal", "values": {"valence_offset_eV": -2.02, "conduction_offset_eV": 2.27, "work_of_separation_J_per_m2": 0.78, "shortest_distance_across_A": 2.22, "interface_dipole_eV": -0.26, "alignment": "straddling (type I), with the lower conduction edge in CdSe and the higher valence edge in CdSe"}, "standard_errors": {}, "definitions": {"valence_offset_eV": "The film's valence edge less the substrate's.", "conduction_offset_eV": "The film's conduction edge less the substrate's.", "work_of_separation_J_per_m2": "The energy to part the interface into two relaxed slabs, with the film still strained.", "shortest_distance_across_A": "The shortest distance between an atom of the substrate and one of the film.", "interface_dipole_eV": "How far joining raises the film's levels against the substrate's, from where a common vacuum level puts them."}, "search": ["the learned potential PET-MAD, with D3's dispersion, relaxed 32 placings, and has a work of separation of 0.81 J/m² for this one", "CdSe ends, before relaxing and in one cell of its face, in CdSe, CdSe at 2.2 Å", "NdAlO₃ ends, before relaxing and in one cell of its face, in O₂, Nd₂Al₂O₂ at 1.2 Å, O₄ at 2.5 Å (the cut goes through a plane of O₄, and leaves it partly filled, with O₂)", "the potential has no spin, and was given La in place of Nd"], "other_endings": [], "bonding": "shortest distance across 2.22 Å (O–Cd, the film's atom first); contacts within 1.17 times their covalent radii and 0.7 Å of both atoms' shortest: O–Cd 3.8 per nm² at 2.22–2.29 Å, Nd–Se 5.0 per nm² at 3.04–3.58 Å", "structure": {"cell_A": [[4.321, 6.111, 0.0], [-8.642, 6.111, 0.0], [0.0, 0.0, 56.0]], "symbols": "Cd Se Cd Se Cd Se Cd Se Cd Se Cd Se Cd Se Cd Se Cd Se Cd Se Cd Se Cd Se Cd Se Cd Se Cd Se Cd Se Cd Se Cd Se Cd Se Cd Se Cd Se Cd Se Cd Se Cd Se Cd Se Cd Se Cd Se Cd Se Cd Se Cd Se Cd Se Cd Se Cd Se O O Nd Nd Al Al O O O O O O Nd Nd Al Al O O O O O O Nd Nd Al Al O O O O O O Nd Nd Al Al O O O O O O Nd Nd Al Al O O O O O O Nd Nd Al Al O O O O O O Nd Nd Al Al O O O O O O Nd Nd Al Al O O O O O O Nd Nd Al Al O O O O O O Nd Nd Al Al O O O O O O Nd Nd Al Al O O O O O O Nd Nd Al Al O O O O O O Nd Nd Al Al O O O O O O Nd Nd Al Al O O O O", "substrate_atoms": 66, "positions_from_the_learned_potential_A": [[-4.32, 6.59, 7.9], [-2.15, 7.8, 7.17], [-2.16, 9.18, 9.39], [-4.32, 10.71, 9.56], [-4.32, 6.15, 11.72], [-2.16, 7.68, 11.63], [-2.16, 9.17, 13.82], [-4.32, 10.69, 13.82], [-4.32, 6.11, 15.98], [-2.16, 7.64, 15.98], [-2.16, 9.17, 18.14], [-4.32, 10.69, 18.14], [-4.32, 6.11, 20.3], [-2.16, 7.64, 20.3], [-2.16, 9.17, 22.46], [-4.32, 10.69, 22.46], [-4.35, 6.18, 24.57], [-2.13, 7.63, 24.63], [-2.16, 9.29, 26.68], [-4.45, 10.53, 26.65], [-4.15, 6.37, 28.57], [-2.22, 8.15, 29.06], [0.0, 0.48, 7.9], [-6.48, 7.8, 7.17], [2.17, 3.07, 9.39], [0.0, 4.6, 9.56], [0.01, 0.04, 11.72], [-6.48, 7.68, 11.63], [2.16, 3.06, 13.82], [-0.0, 4.58, 13.82], [0.0, 0.0, 15.98], [-6.48, 7.64, 15.98], [2.16, 3.06, 18.14], [-0.0, 4.58, 18.14], [-0.0, 0.0, 20.3], [-6.48, 7.64, 20.3], [2.16, 3.06, 22.46], [-0.0, 4.58, 22.46], [4.3, 6.11, 24.62], [-6.54, 7.67, 24.7], [1.99, 2.94, 27.01], [-0.0, 4.7, 26.89], [-4.27, 11.85, 28.88], [-6.54, 7.47, 29.14], [0.0, 6.59, 7.9], [-2.15, 1.69, 7.17], [-2.16, 3.07, 9.39], [-4.32, 4.6, 9.56], [0.01, 6.15, 11.72], [-2.16, 1.57, 11.63], [-2.16, 3.06, 13.82], [-4.32, 4.58, 13.82], [0.0, 6.11, 15.98], [2.16, 7.64, 15.98], [-2.16, 3.06, 18.14], [-4.32, 4.58, 18.14], [0.0, 6.11, 20.3], [-2.16, 1.53, 20.3], [-2.16, 3.06, 22.46], [-4.32, 4.58, 22.46], [0.02, 6.07, 24.63], [2.15, 7.63, 24.56], [-2.04, 3.1, 26.64], [-4.24, 4.6, 26.71], [-0.04, 6.75, 28.58], [-1.89, 1.41, 28.59], [-1.8, 4.04, 48.83], [1.97, 5.98, 48.83], [0.09, 5.02, 47.88], [-2.06, 1.96, 47.86], [-1.16, 8.18, 47.73], [-2.98, 4.9, 47.73], [-2.05, 6.53, 47.89], [0.08, 0.44, 47.84], [0.03, 2.81, 46.7], [0.17, 7.25, 46.69], [2.34, 5.65, 46.22], [-2.19, 4.32, 46.22], [-4.23, 3.49, 45.11], [-2.06, 6.53, 45.09], [-0.99, 3.48, 45.12], [1.17, 6.54, 45.12], [-2.03, 1.92, 45.16], [0.05, 5.04, 45.09], [0.04, 7.43, 43.89], [0.2, 2.67, 43.9], [-2.02, 4.1, 43.64], [2.13, 5.82, 43.63], [0.09, 5.0, 42.43], [-2.07, 1.95, 42.43], [-0.99, 8.06, 42.43], [-3.15, 5.01, 42.43], [-1.99, 6.46, 42.48], [0.01, 0.5, 42.38], [0.11, 2.87, 41.2], [0.16, 7.31, 41.19], [2.21, 5.59, 41.02], [-2.16, 4.21, 41.02], [-4.24, 3.45, 39.79], [-2.09, 6.51, 39.79], [-1.01, 3.45, 39.79], [1.15, 6.51, 39.79], [-2.0, 1.85, 39.84], [-0.01, 5.06, 39.74], [0.09, 7.43, 38.55], [0.15, 2.7, 38.55], [-2.12, 4.04, 38.38], [2.14, 5.71, 38.38], [0.06, 4.96, 37.15], [-2.11, 1.9, 37.15], [-1.02, 8.01, 37.15], [-3.18, 4.96, 37.15], [-2.02, 6.41, 37.2], [-0.03, 0.45, 37.1], [0.02, 2.81, 35.94], [0.16, 7.2, 35.95], [2.26, 5.58, 35.69], [-2.2, 4.24, 35.69], [-4.26, 3.42, 34.49], [-2.11, 6.47, 34.48], [-1.02, 3.41, 34.48], [1.14, 6.5, 34.47], [-2.05, 1.86, 34.55], [0.01, 4.98, 34.44], [-0.05, 7.38, 33.37], [0.22, 2.57, 33.38], [-2.05, 4.04, 32.94], [2.14, 5.81, 32.94], [0.05, 4.92, 31.87], [-2.09, 1.9, 31.62], [-0.91, 7.89, 31.84], [-3.3, 5.01, 31.91], [-2.09, 6.41, 31.88], [-0.01, 0.43, 31.73], [-0.19, 2.96, 30.81], [0.25, 6.95, 30.79], [-6.12, 7.1, 48.83], [-2.35, 9.03, 48.83], [-4.23, 8.07, 47.88], [-6.38, 5.01, 47.86], [3.16, 5.13, 47.73], [-7.3, 7.95, 47.73], [2.27, 3.47, 47.89], [-4.25, 3.5, 47.84], [-4.29, 5.86, 46.7], [-4.15, 10.31, 46.69], [-1.98, 8.71, 46.22], [-6.51, 7.38, 46.22], [0.09, 0.43, 45.11], [2.26, 3.48, 45.09], [-5.31, 6.53, 45.12], [-3.15, 9.6, 45.12], [-6.35, 4.98, 45.16], [-4.28, 8.1, 45.09], [-4.28, 10.49, 43.89], [-4.13, 5.73, 43.9], [-6.34, 7.15, 43.64], [-2.19, 8.88, 43.63], [-4.23, 8.06, 42.43], [-6.39, 5.01, 42.43], [3.33, 5.0, 42.43], [1.17, 1.95, 42.43], [2.33, 3.4, 42.48], [-4.31, 3.55, 42.38], [-4.21, 5.92, 41.2], [-4.16, 10.36, 41.19], [-2.11, 8.64, 41.02], [-6.48, 7.26, 41.02], [0.08, 0.4, 39.79], [2.23, 3.46, 39.79], [-5.33, 6.51, 39.79], [-3.17, 9.57, 39.79], [-6.33, 4.91, 39.84], [-4.33, 8.11, 39.74], [-4.23, 10.48, 38.55], [-4.17, 5.76, 38.55], [-6.45, 7.09, 38.38], [-2.18, 8.77, 38.38], [-4.26, 8.01, 37.15], [-6.43, 4.96, 37.15], [3.3, 4.96, 37.15], [1.14, 1.9, 37.15], [2.3, 3.36, 37.2], [-4.35, 3.51, 37.1], [-4.31, 5.87, 35.93], [-4.16, 10.25, 35.92], [-2.06, 8.64, 35.66], [-6.52, 7.3, 35.66], [0.05, 0.38, 34.48], [2.23, 3.42, 34.48], [-5.35, 6.48, 34.43], [-3.18, 9.54, 34.43], [-6.38, 4.92, 34.49], [-4.3, 8.04, 34.37], [-4.3, 10.43, 33.3], [-4.18, 5.6, 33.35], [-6.32, 7.11, 32.8], [-2.23, 8.86, 32.8], [-4.3, 8.05, 31.62], [-6.41, 4.94, 31.64], [3.42, 4.91, 31.9], [1.01, 2.02, 31.79], [2.26, 3.45, 31.86], [-4.26, 3.4, 31.7], [-4.38, 5.81, 30.71], [-4.16, 10.34, 30.59]], "relaxed_positions_A": [[-4.32, 6.59, 7.9], [-2.15, 7.8, 7.17], [-2.16, 9.18, 9.39], [-4.32, 10.71, 9.56], [-4.32, 6.15, 11.72], [-2.16, 7.68, 11.63], [-2.16, 9.17, 13.82], [-4.32, 10.69, 13.82], [-4.32, 6.11, 15.98], [-2.16, 7.64, 15.98], [-2.16, 9.17, 18.14], [-4.32, 10.69, 18.14], [-4.32, 6.11, 20.3], [-2.16, 7.64, 20.3], [-2.16, 9.17, 22.46], [-4.32, 10.69, 22.46], [-4.35, 6.18, 24.58], [-2.13, 7.62, 24.62], [-2.16, 9.26, 26.68], [-4.44, 10.53, 26.64], [-4.2, 6.3, 28.6], [-2.26, 8.08, 29.05], [0.0, 0.48, 7.9], [-6.48, 7.8, 7.17], [2.17, 3.07, 9.39], [0.0, 4.6, 9.56], [0.01, 0.04, 11.72], [-6.48, 7.68, 11.63], [2.16, 3.06, 13.82], [0.0, 4.58, 13.82], [0.0, 0.0, 15.98], [-6.48, 7.64, 15.98], [2.16, 3.06, 18.14], [0.0, 4.58, 18.14], [0.0, 0.0, 20.3], [-6.48, 7.64, 20.3], [2.16, 3.06, 22.46], [0.0, 4.58, 22.46], [4.3, 6.11, 24.62], [-6.53, 7.67, 24.7], [2.0, 2.95, 27.01], [0.0, 4.69, 26.91], [-4.24, 11.82, 28.9], [-6.54, 7.48, 29.15], [0.0, 6.59, 7.9], [-2.15, 1.69, 7.17], [-2.16, 3.07, 9.39], [-4.32, 4.6, 9.56], [0.01, 6.15, 11.72], [-2.16, 1.57, 11.63], [-2.16, 3.06, 13.82], [-4.32, 4.58, 13.82], [0.0, 6.11, 15.98], [2.16, 7.64, 15.98], [-2.16, 3.06, 18.14], [-4.32, 4.58, 18.14], [0.0, 6.11, 20.3], [-2.16, 1.53, 20.3], [-2.16, 3.06, 22.46], [-4.32, 4.58, 22.46], [0.02, 6.06, 24.65], [2.15, 7.63, 24.57], [-2.02, 3.07, 26.69], [-4.24, 4.56, 26.7], [-0.04, 6.74, 28.61], [-1.88, 1.38, 28.65], [-1.79, 4.06, 48.77], [1.98, 5.99, 48.77], [0.1, 5.03, 47.82], [-2.05, 1.97, 47.8], [-1.15, 8.2, 47.67], [-2.97, 4.91, 47.67], [-2.04, 6.55, 47.83], [0.09, 0.46, 47.78], [0.05, 2.82, 46.64], [0.19, 7.27, 46.63], [2.35, 5.67, 46.16], [-2.18, 4.34, 46.16], [-4.22, 3.5, 45.04], [-2.05, 6.55, 45.03], [-0.98, 3.49, 45.06], [1.18, 6.56, 45.06], [-2.01, 1.94, 45.09], [0.06, 5.06, 45.02], [0.05, 7.45, 43.83], [0.21, 2.69, 43.84], [-2.01, 4.11, 43.58], [2.15, 5.84, 43.57], [0.1, 5.02, 42.37], [-2.06, 1.97, 42.37], [-0.98, 8.08, 42.37], [-3.14, 5.02, 42.37], [-1.98, 6.47, 42.42], [0.02, 0.51, 42.31], [0.12, 2.88, 41.13], [0.18, 7.32, 41.13], [2.22, 5.6, 40.96], [-2.15, 4.22, 40.96], [-4.23, 3.47, 39.73], [-2.08, 6.53, 39.73], [-1.0, 3.47, 39.73], [1.16, 6.53, 39.73], [-1.99, 1.87, 39.78], [0.0, 5.07, 39.67], [0.1, 7.44, 38.49], [0.16, 2.72, 38.49], [-2.11, 4.05, 38.32], [2.15, 5.73, 38.32], [0.07, 4.97, 37.09], [-2.09, 1.92, 37.09], [-1.01, 8.03, 37.09], [-3.17, 4.97, 37.09], [-2.01, 6.43, 37.14], [-0.01, 0.47, 37.03], [-0.01, 2.87, 35.94], [0.23, 7.18, 35.94], [2.3, 5.55, 35.6], [-2.24, 4.27, 35.6], [-4.26, 3.42, 34.47], [-2.11, 6.47, 34.45], [-1.01, 3.41, 34.45], [1.14, 6.51, 34.44], [-2.02, 1.85, 34.53], [-0.02, 5.02, 34.39], [-0.08, 7.44, 33.39], [0.27, 2.57, 33.39], [-2.03, 3.99, 32.89], [2.09, 5.84, 32.87], [0.04, 4.93, 31.9], [-2.09, 1.9, 31.64], [-0.91, 7.9, 31.84], [-3.3, 5.0, 31.91], [-2.06, 6.39, 31.92], [-0.03, 0.46, 31.75], [-0.19, 2.99, 30.83], [0.26, 6.94, 30.81], [-6.11, 7.11, 48.77], [-2.34, 9.05, 48.77], [-4.22, 8.09, 47.82], [-6.37, 5.03, 47.8], [3.17, 5.14, 47.67], [-7.29, 7.97, 47.67], [2.28, 3.49, 47.83], [-4.23, 3.51, 47.78], [-4.28, 5.88, 46.64], [-4.13, 10.32, 46.63], [-1.97, 8.73, 46.16], [-6.5, 7.39, 46.16], [0.1, 0.45, 45.04], [2.27, 3.49, 45.03], [-5.3, 6.55, 45.06], [-3.14, 9.61, 45.06], [-6.34, 4.99, 45.09], [-4.26, 8.11, 45.02], [-4.27, 10.5, 43.83], [-4.11, 5.74, 43.84], [-6.33, 7.17, 43.58], [-2.17, 8.89, 43.57], [-4.22, 8.07, 42.37], [-6.38, 5.02, 42.37], [3.34, 5.02, 42.37], [1.18, 1.97, 42.37], [2.34, 3.42, 42.42], [-4.3, 3.57, 42.31], [-4.2, 5.94, 41.13], [-4.15, 10.38, 41.13], [-2.1, 8.66, 40.96], [-6.47, 7.28, 40.96], [0.09, 0.41, 39.73], [2.24, 3.47, 39.73], [-5.32, 6.52, 39.73], [-3.16, 9.58, 39.73], [-6.31, 4.92, 39.78], [-4.32, 8.13, 39.67], [-4.22, 10.5, 38.49], [-4.16, 5.77, 38.49], [-6.43, 7.11, 38.32], [-2.17, 8.78, 38.32], [-4.25, 8.03, 37.09], [-6.42, 4.97, 37.09], [3.31, 4.97, 37.09], [1.15, 1.92, 37.09], [2.31, 3.37, 37.14], [-4.34, 3.52, 37.03], [-4.33, 5.94, 35.92], [-4.09, 10.23, 35.92], [-2.03, 8.6, 35.57], [-6.56, 7.33, 35.57], [0.05, 0.4, 34.45], [2.25, 3.42, 34.45], [-5.34, 6.49, 34.4], [-3.18, 9.55, 34.4], [-6.35, 4.9, 34.46], [-4.33, 8.07, 34.3], [-4.33, 10.5, 33.34], [-4.12, 5.58, 33.38], [-6.3, 7.08, 32.76], [-2.28, 8.88, 32.73], [-4.31, 8.07, 31.63], [-6.4, 4.95, 31.68], [3.42, 4.93, 31.9], [1.01, 2.03, 31.78], [2.28, 3.45, 31.88], [-4.28, 3.41, 31.72], [-4.4, 5.84, 30.75], [-4.11, 10.34, 30.64]], "largest_force_eV_per_A": 0.039}, "notes_on_the_results": {"warnings": ["In the slab of NdAlO₃, the elements' potentials have shifted from the bulk's by amounts that differ by 0.30 eV, and their mean places its edges.", "NdAlO₃'s bare levels, and so the dipole, are those of its partly filled plane, and may be far from a real surface's. So may the line-up, where the crystals hardly bond."]}, "run_times": ["structure search with the learned potential PET-MAD and D3 (206 atoms): 445 s on 16 vCPUs (Intel Xeon).", "r²SCAN+rVV10 potentials and edges of a bulk crystal in our DFT code, 2 runs (2 to 10 atoms): 5 to 6 s each on 16 vCPUs (AMD EPYC, Intel Xeon).", "HSE06 band edges of a bulk crystal in our DFT code (2 atoms): 11 s on 16 vCPUs (Intel Xeon).", "HSE06 band edges of a bulk crystal in our DFT code (10 atoms): 22 s on 16 vCPUs (AMD EPYC).", "r²SCAN+rVV10 relaxation of a slab in our DFT code, 3 runs (66 to 206 atoms): 25 to 965 s each on 16 vCPUs (AMD EPYC, Intel Xeon).", "r²SCAN+rVV10 single point of a slab in our DFT code, 3 runs (66 to 206 atoms): 52 to 384 s each on 16 vCPUs (AMD EPYC)."]}